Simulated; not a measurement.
{"series": "Ordered monolayers: R = octadecyl; R–SO₃H → RSO₃* + ½ H₂", "what_changes": "the face", "about": "These values are gathered from the members' own records, and the series may have further members that aren't given here. A pair of members is compared in the methods that have both. The methods disagree on it if two put it in opposite orders, each by more than any stated margin, and it's otherwise too close to tell if one is within that margin. Signs are counted likewise. A percentage is null where the mean size is within the margin. Agreement between methods doesn't show that they're right.", "quantities": [{"quantity": "the energy of the equation, per molecule, in eV", "methods_and_checks": ["Plane-wave PAW DFT in VASP 6.6.1, at 0 K with no vibrations. rev-vdW-DF2 relaxed the structures, and r²SCAN+rVV10, optB88-vdW and BEEF-vdW are single points on those. Each member's value is that of its density nearest to close packing, of up to three, leaving out any so crowded that a sparser layer is over 0.1 eV lower per molecule and lower even per area, and if possible any with an unbound molecule. Its note gives that density, which also moves its values. These calculations missed our marks against measured monolayers, as their changes of work function are off by 69 to 87%, mostly too negative, and their energies are unchecked. A second, harder search of 55 random layers found a packing over 0.1 eV lower for 3 of them, by up to 0.3 eV (16%). It moved their changes of work function, which depend strongly on the packing, by about 0.14 eV (12%) on average, and by up to 1.6 eV."], "members": [{"member": "bare Ag(111)", "note": "At 4.63 molecules per nm².", "rev-vdW-DF2": -2.25, "r²SCAN+rVV10": -2.61, "optB88-vdW": -3.04, "BEEF-vdW": -1.6}, {"member": "bare Al(111)", "note": "At 4.84 molecules per nm². This slab is thin: in single points with six more planes, three layers bound 0.05 to 0.14 eV (3 to 4%) more weakly, and their changes of work function were up to 0.1 eV (8%) more negative.", "rev-vdW-DF2": -3.42, "r²SCAN+rVV10": -3.5, "optB88-vdW": -4.23, "BEEF-vdW": -2.75}, {"member": "bare Au(111)", "note": "At 4.58 molecules per nm².", "rev-vdW-DF2": -1.59, "r²SCAN+rVV10": -1.81, "optB88-vdW": -2.34, "BEEF-vdW": -0.9}, {"member": "bare Co(0001)", "note": "At 4.76 molecules per nm².", "rev-vdW-DF2": -2.71, "r²SCAN+rVV10": -2.92, "optB88-vdW": -3.48, "BEEF-vdW": -1.92}, {"member": "bare Cu(100)", "note": "At 4.51 molecules per nm².", "rev-vdW-DF2": -2.83, "r²SCAN+rVV10": -3.17, "optB88-vdW": -3.6, "BEEF-vdW": -2.37}, {"member": "bare Cu(111)", "note": "At 4.55 molecules per nm².", "rev-vdW-DF2": -2.43, "r²SCAN+rVV10": -2.76, "optB88-vdW": -3.21, "BEEF-vdW": -1.75}, {"member": "bare Ir(111)", "note": "At 4.49 molecules per nm². ", "rev-vdW-DF2": -2.43, "r²SCAN+rVV10": -2.75, "optB88-vdW": -3.14, "BEEF-vdW": -1.61}, {"member": "bare Mo(110)", "note": "At 4.77 molecules per nm². ", "rev-vdW-DF2": -3.97, "r²SCAN+rVV10": -4.25, "optB88-vdW": -4.7, "BEEF-vdW": -3.26}, {"member": "bare NiAl(110)", "note": "At 4.33 molecules per nm².", "rev-vdW-DF2": -3.28, "r²SCAN+rVV10": -3.28, "optB88-vdW": -4.08, "BEEF-vdW": -2.92}, {"member": "bare Pt(111)", "note": "At 5.00 molecules per nm². One of the face's Pt has moved by 1.0 Å under the layer, and the values include that change of the face.", "rev-vdW-DF2": -1.78, "r²SCAN+rVV10": -2.1, "optB88-vdW": -2.57, "BEEF-vdW": -0.86}, {"member": "bare Rh(111)", "note": "At 4.60 molecules per nm².", "rev-vdW-DF2": -2.6, "r²SCAN+rVV10": -2.97, "optB88-vdW": -3.36, "BEEF-vdW": -1.67}, {"member": "bare Ru(0001)", "note": "At 4.54 molecules per nm².", "rev-vdW-DF2": -3.25, "r²SCAN+rVV10": -3.66, "optB88-vdW": -3.95, "BEEF-vdW": -2.34}, {"member": "bare RuAl(110)", "note": "At 3.99 molecules per nm².", "rev-vdW-DF2": -3.08, "r²SCAN+rVV10": -3.22, "optB88-vdW": -3.82, "BEEF-vdW": -2.3}, {"member": "bare Ta(110)", "note": "At 4.35 molecules per nm². ", "rev-vdW-DF2": -3.91, "r²SCAN+rVV10": -4.14, "optB88-vdW": -4.63, "BEEF-vdW": -3.45}, {"member": "bare TiN(100)", "note": "At 4.48 molecules per nm².", "rev-vdW-DF2": -4.09, "r²SCAN+rVV10": -4.47, "optB88-vdW": -4.94, "BEEF-vdW": -3.42}, {"member": "bare W(110)", "note": "At 4.72 molecules per nm². ", "rev-vdW-DF2": -3.98, "r²SCAN+rVV10": -4.23, "optB88-vdW": -4.69, "BEEF-vdW": -3.3}], "agreement": {"margin": 0.1, "all methods": {"on_each_member's_sign": {"agree": 16, "disagree": 0}, "on_each_pair's_order": {"agree": 102, "disagree": 4, "too_close_to_tell": 14}}, "r²SCAN+rVV10 against rev-vdW-DF2": {"on_each_member's_sign": {"agree": 16, "disagree": 0}, "on_each_pair's_order": {"agree": 111, "disagree": 1, "too_close_to_tell": 8}, "mean_difference": -0.265, "mean_absolute_difference_as_percent_of_the_mean_size": 8.9, "mean_absolute_difference_in_changes_between_members_as_percent_of_their_mean_size": 14.0}, "optB88-vdW against rev-vdW-DF2": {"on_each_member's_sign": {"agree": 16, "disagree": 0}, "on_each_pair's_order": {"agree": 114, "disagree": 0, "too_close_to_tell": 6}, "mean_difference": -0.761, "mean_absolute_difference_as_percent_of_the_mean_size": 25.6, "mean_absolute_difference_in_changes_between_members_as_percent_of_their_mean_size": 5.3}, "BEEF-vdW against rev-vdW-DF2": {"on_each_member's_sign": {"agree": 16, "disagree": 0}, "on_each_pair's_order": {"agree": 105, "disagree": 1, "too_close_to_tell": 14}, "mean_difference": 0.699, "mean_absolute_difference_as_percent_of_the_mean_size": 23.5, "mean_absolute_difference_in_changes_between_members_as_percent_of_their_mean_size": 20.4}}}, {"quantity": "the change of work function, in eV", "methods_and_checks": ["Plane-wave PAW DFT in VASP 6.6.1, at 0 K with no vibrations. rev-vdW-DF2 relaxed the structures, and r²SCAN+rVV10, optB88-vdW and BEEF-vdW are single points on those. Each member's value is that of its density nearest to close packing, of up to three, leaving out any so crowded that a sparser layer is over 0.1 eV lower per molecule and lower even per area, and if possible any with an unbound molecule. Its note gives that density, which also moves its values. These calculations missed our marks against measured monolayers, as their changes of work function are off by 69 to 87%, mostly too negative, and their energies are unchecked. A second, harder search of 55 random layers found a packing over 0.1 eV lower for 3 of them, by up to 0.3 eV (16%). It moved their changes of work function, which depend strongly on the packing, by about 0.14 eV (12%) on average, and by up to 1.6 eV."], "members": [{"member": "bare Ag(111)", "note": "At 4.63 molecules per nm².", "rev-vdW-DF2": -1.1, "r²SCAN+rVV10": -1.03, "optB88-vdW": -1.07, "BEEF-vdW": -0.84}, {"member": "bare Al(111)", "note": "At 4.84 molecules per nm². This slab is thin: in single points with six more planes, three layers bound 0.05 to 0.14 eV (3 to 4%) more weakly, and their changes of work function were up to 0.1 eV (8%) more negative.", "rev-vdW-DF2": -1.94, "r²SCAN+rVV10": -2.06, "optB88-vdW": -1.89, "BEEF-vdW": -1.85}, {"member": "bare Au(111)", "note": "At 4.58 molecules per nm².", "rev-vdW-DF2": -1.43, "r²SCAN+rVV10": -1.3, "optB88-vdW": -1.39, "BEEF-vdW": -1.16}, {"member": "bare Co(0001)", "note": "At 4.76 molecules per nm².", "rev-vdW-DF2": -2.03, "r²SCAN+rVV10": -2.09, "optB88-vdW": -1.98, "BEEF-vdW": -1.82}, {"member": "bare Cu(100)", "note": "At 4.51 molecules per nm².", "rev-vdW-DF2": -1.17, "r²SCAN+rVV10": -1.2, "optB88-vdW": -1.14, "BEEF-vdW": -0.98}, {"member": "bare Cu(111)", "note": "At 4.55 molecules per nm².", "rev-vdW-DF2": -1.46, "r²SCAN+rVV10": -1.51, "optB88-vdW": -1.45, "BEEF-vdW": -1.27}, {"member": "bare Ir(111)", "note": "At 4.49 molecules per nm². ", "rev-vdW-DF2": -1.99, "r²SCAN+rVV10": -1.95, "optB88-vdW": -1.93, "BEEF-vdW": -1.79}, {"member": "bare Mo(110)", "note": "At 4.77 molecules per nm². ", "rev-vdW-DF2": -3.07, "r²SCAN+rVV10": -3.15, "optB88-vdW": -3.04, "BEEF-vdW": -2.89}, {"member": "bare NiAl(110)", "note": "At 4.33 molecules per nm².", "rev-vdW-DF2": -1.41, "r²SCAN+rVV10": -1.49, "optB88-vdW": -1.4, "BEEF-vdW": -1.32}, {"member": "bare Pt(111)", "note": "At 5.00 molecules per nm². One of the face's Pt has moved by 1.0 Å under the layer, and the values include that change of the face.", "rev-vdW-DF2": -2.43, "r²SCAN+rVV10": -2.37, "optB88-vdW": -2.36, "BEEF-vdW": -2.21}, {"member": "bare Rh(111)", "note": "At 4.60 molecules per nm².", "rev-vdW-DF2": -1.39, "r²SCAN+rVV10": -1.28, "optB88-vdW": -1.34, "BEEF-vdW": -1.15}, {"member": "bare Ru(0001)", "note": "At 4.54 molecules per nm².", "rev-vdW-DF2": -3.02, "r²SCAN+rVV10": -2.99, "optB88-vdW": -2.97, "BEEF-vdW": -2.78}, {"member": "bare RuAl(110)", "note": "At 3.99 molecules per nm².", "rev-vdW-DF2": 0.18, "r²SCAN+rVV10": 0.27, "optB88-vdW": 0.24, "BEEF-vdW": 0.35}, {"member": "bare Ta(110)", "note": "At 4.35 molecules per nm². ", "rev-vdW-DF2": -3.44, "r²SCAN+rVV10": -3.69, "optB88-vdW": -3.36, "BEEF-vdW": -3.25}, {"member": "bare TiN(100)", "note": "At 4.48 molecules per nm².", "rev-vdW-DF2": 0.71, "r²SCAN+rVV10": 0.89, "optB88-vdW": 0.75, "BEEF-vdW": 0.86}, {"member": "bare W(110)", "note": "At 4.72 molecules per nm². ", "rev-vdW-DF2": -3.45, "r²SCAN+rVV10": -3.58, "optB88-vdW": -3.42, "BEEF-vdW": -3.32}], "agreement": {"margin": 0.3, "all methods": {"on_each_member's_sign": {"agree": 15, "disagree": 0, "too_close_to_tell": 1}, "on_each_pair's_order": {"agree": 101, "disagree": 0, "too_close_to_tell": 19}}, "r²SCAN+rVV10 against rev-vdW-DF2": {"on_each_member's_sign": {"agree": 15, "disagree": 0, "too_close_to_tell": 1}, "on_each_pair's_order": {"agree": 101, "disagree": 0, "too_close_to_tell": 19}, "mean_difference": -0.00563, "mean_absolute_difference_as_percent_of_the_mean_size": 5.0, "mean_absolute_difference_in_changes_between_members_as_percent_of_their_mean_size": 9.9}, "optB88-vdW against rev-vdW-DF2": {"on_each_member's_sign": {"agree": 15, "disagree": 0, "too_close_to_tell": 1}, "on_each_pair's_order": {"agree": 103, "disagree": 0, "too_close_to_tell": 17}, "mean_difference": 0.0431, "mean_absolute_difference_as_percent_of_the_mean_size": 2.3, "mean_absolute_difference_in_changes_between_members_as_percent_of_their_mean_size": 1.7}, "BEEF-vdW against rev-vdW-DF2": {"on_each_member's_sign": {"agree": 15, "disagree": 0, "too_close_to_tell": 1}, "on_each_pair's_order": {"agree": 103, "disagree": 0, "too_close_to_tell": 17}, "mean_difference": 0.189, "mean_absolute_difference_as_percent_of_the_mean_size": 10.0, "mean_absolute_difference_in_changes_between_members_as_percent_of_their_mean_size": 4.7}}}]}